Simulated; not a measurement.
{"material": "P6₃/mmc Ti₂AlN(0001) on Cmc2₁ BaZnF₄(110)", "family": "metals on semiconductors and insulators", "design": {"substrate": "BaZnF4", "film": "Ti2AlN", "fit": 1}, "method": "One abrupt interface between two stoichiometric slabs in vacuum, at 0 K, with the film strained to the substrate. Indices are on the axes of each space group's standard setting. Each crystal was relaxed beforehand in r²SCAN+rVV10 in VASP. The learned potential PET-MAD ranked its faces and endings, and with D3 chose the arrangement, and but for magnetic metals and some other magnets set the film's thinning and inner displacements and each slab's far face, which DFT holds as they are. r²SCAN+rVV10 in our DFT code (PAW, 480 eV, dipole correction) relaxed up to 6 Å on each side of the interface, and the same atoms of each slab alone, for up to three pairs of endings. The values are those of the pair with the highest work of separation less the cost of its two cuts, which is the potential's less what the bare slabs gain in DFT. Band edges are those of the unstrained bulk crystals in HSE06, plus any spin–orbit shift from r²SCAN in VASP, lined up by the atoms' potentials in each slab's middle, and followed to the interface along any field there.", "check_against_measurements": {"summary": "The barriers were compared with published measurements on 249 pairs, whatever face was measured and with a pair's two barriers related by its measured gap, and were 0.45 eV off for electrons and 0.53 for holes (root mean square), with the largest misses on wide gaps. Their differences between two substrates under one metal beat predicting none, though for electrons only narrowly without the gaps of over 5 eV, but those between two metals on one substrate didn't: they were 0.44 eV off against 0.38, though 70% of those measured at 0.2 eV or more had the right sign. The works were compared with those of 62 pairs, mostly from liquid drops on ceramics or glass and then raised by 28% (the median by which the solid metals' calculated surface energies exceed their liquids' measured surface tensions), and were 0.76 J/m² too high on average, most of all on nitrides, SiC and diamond, and their differences were worse than predicting none (1.04 against 0.54 J/m²). The dipole is unchecked. Where two metals' barriers were calculated to differ by 0.65 eV or more, the measured difference was typically a third of that, so a ranking of metals is the calculation's, and may not hold in real contacts. The 25 electron barriers that were calculated at 0.6 eV or less, with 1.5 eV or more for holes, were 0.5 eV too low on average. About a fifth of the library was added after this comparison: most of its magnets, ordered alloys and semimetals, every crystal of over 24 atoms, and those with Pr, Nd or a noble gas. Eleven electron barriers with those metals, seven of them Cr's, were then 0.77 eV off, or 0.43 without Cr on BN, which was 2.2 eV too low. Three more were stopped unfinished.", "properties": {"electron barrier": {"bar": "missed, with an error in a change of substrate of 0.63 eV, against a bar of 0.40 and 1.31 for predicting no change", "least_change_taken_as_resolved": "0.65 eV"}, "hole barrier": {"bar": "missed, with an error in a change of substrate of 0.80 eV, against a bar of 0.40 and 1.71 for predicting no change", "least_change_taken_as_resolved": "0.8 eV"}}, "failed": {"a barrier's change between two metals on one substrate": "an error of 0.44 eV, against a bar of 0.40 and 0.38 for predicting no change", "work of separation": "an error in a change of 1.04 J/m², against a bar of 0.45 and 0.54 for predicting no change"}}, "known_limit": "Against measurements of liquid metals on crystals with a gap, this method's works of separation did worse than predicting no change. They are those of ideal, clean faces, and can be many times the measured ones, above all on diamond, SiC and nitrides. Our DFT code often warns that a k-mesh, which is shifted off Γ, lacks the crystal's symmetry. For 107 bulk crystals with that warning, the HSE06 gaps were within 0.1 eV of VASP's. Its effect on the slabs is untested.", "warnings": ["Nothing tests how far the two crystals would react in time, or whether this interface could be grown. Other faces, endings or oxygen contents can give very different values."], "caution": "Some of these results are doubtful; see the notes after them.", "substrate": {"formula": "BaZnF4", "space_group": "Cmc2_1", "lattice_lengths_A": [4.213, 14.326, 5.765], "face": "(110)", "cells_in_the_ending": 1, "outer_planes_before_relaxing": "F, Zn at 0.5 Å, F₂ at 0.9 Å, BaF at 1.7 Å (the cut goes through a plane of ZnF₂, and leaves it partly filled, with F)", "on_the_relaxed_bare_face": "each element's outermost atom lies at a depth of 0.0 Å for F, 0.7 Å for Zn and 1.6 Å for Ba", "hse06_gap_eV": 7.17, "r2scan_rvv10_gap_without_spin_orbit_coupling_eV": 5.39, "spin_orbit_coupling_included": true, "bare_ionisation_energy_eV": 8.86, "bare_electron_affinity_eV": 1.69}, "film": {"formula": "Ti2AlN", "space_group": "P6_3/mmc", "lattice_lengths_A": [2.975, 2.975, 13.605], "face": "(0001)", "cells_in_the_ending": 1, "outer_planes_before_relaxing": "Ti, N at 1.2 Å, Ti at 2.3 Å", "on_the_relaxed_bare_face": "each element's outermost atom lies at a depth of 0.0 Å for Ti, 1.2 Å for N and 4.6 Å for Al", "note": "The lattice lengths are the unstrained crystal's, and the bare levels the strained film's.", "bare_work_function_eV": 4.94}, "fit": "12 cells of Ti₂AlN(0001) on 2 of BaZnF₄(110), with [11-20] along [001], in 86.1 Å² and 216 atoms; the film is strained by −3.1% and −3.4% in the plane and +2.0% along its normal", "values": {"electron_barrier_eV": 0.98, "hole_barrier_eV": 6.19, "work_of_separation_J_per_m2": 2.23, "shortest_distance_across_A": 1.97, "interface_dipole_eV": 2.27}, "standard_errors": {}, "definitions": {"electron_barrier_eV": "The substrate's conduction edge less the Fermi level.", "hole_barrier_eV": "The Fermi level less the substrate's valence edge.", "work_of_separation_J_per_m2": "The energy to part the interface into two relaxed slabs, with the film still strained.", "shortest_distance_across_A": "The shortest distance between an atom of the substrate and one of the film.", "interface_dipole_eV": "How far joining raises the film's levels against the substrate's, from where a common vacuum level puts them."}, "search": ["the learned potential PET-MAD, with D3's dispersion, relaxed 64 placings of 4 pairs of endings, and has a work of separation of 2.70 J/m² for this one", "BaZnF₄ ends, before relaxing and in one cell of its face, in F, Zn at 0.5 Å, F₂ at 0.9 Å, BaF at 1.7 Å (the cut goes through a plane of ZnF₂, and leaves it partly filled, with F)", "Ti₂AlN ends, before relaxing and in one cell of its face, in Ti, N at 1.2 Å, Ti at 2.3 Å"], "other_endings": ["in the same DFT with BaZnF₄ ending in BaF, F₂ at 1.0 Å, ZnF at 1.5 Å, ZnF at 1.9 Å, which ranks 0.60 J/m² behind: electron barrier 1.40 eV, hole barrier 5.76 eV, dipole +3.10 eV and work of separation 1.70 J/m², with a bare ionisation energy of 7.61 eV for BaZnF₄ and Ti–F nearest across (its joined cell's furthest atom, of Zn, moved 2.32 Å; less sure, for a rearranged joined cell and the start of a reaction or of mixing)"], "bonding": "shortest distance across 1.97 Å (Ti–F, the film's atom first); contacts within 1.17 times their covalent radii and 0.7 Å of both atoms' shortest: Ti–F 18.6 per nm² at 1.97–2.29 Å, Ti–Zn 7.0 per nm² at 2.44–2.89 Å", "structure": {"cell_A": [[5.765, 0.0, 0.0], [0.0, 14.933, 0.0], [0.0, 0.0, 48.0]], "symbols": "F Zn F F Ba F F Ba F F Zn F F Zn F F Ba F F Ba F F Zn F F Zn F F Ba F F Ba F F Zn F F Zn F F Ba F F Ba F F Zn F F Zn F F Ba F F Ba F F Zn F F Zn F F Ba F F Ba F F Zn F F Zn F F Ba F F Ba F F Zn F F Zn F F Ba F F Ba F F Zn F F Zn F F Ba F F Ba F F Zn F F Zn F F Ba F F Ba F F Zn F Al Ti N Ti Al Ti N Ti Al Ti N Ti Al Ti N Ti Al Ti N Ti Al Ti N Ti Al Ti N Ti Al Ti N Ti Al Ti N Ti Al Ti N Ti Al Ti N Ti Al Ti N Ti Al Ti N Ti Al Ti N Ti Al Ti N Ti Al Ti N Ti Al Ti N Ti Al Ti N Ti Al Ti N Ti Al Ti N Ti Al Ti N Ti Al Ti N Ti Al Ti N Ti Al Ti N Ti", "substrate_atoms": 120, "positions_from_the_learned_potential_A": [[2.77, 2.72, 7.13], [2.82, 1.02, 7.85], [4.24, 7.26, 7.96], [1.52, 7.12, 8.0], [2.99, 4.8, 8.71], [5.36, 3.62, 9.22], [2.65, 1.68, 9.74], [5.76, 0.74, 9.93], [4.38, 6.07, 10.57], [1.37, 5.63, 10.59], [5.55, 4.51, 11.01], [3.63, 3.75, 11.33], [0.82, 2.93, 11.58], [2.68, 2.1, 11.81], [4.24, 0.97, 12.08], [1.48, 0.55, 12.18], [2.86, 5.9, 12.82], [5.52, 4.96, 13.12], [2.64, 2.84, 13.75], [5.75, 1.91, 14.02], [4.36, 7.25, 14.65], [1.35, 6.86, 14.76], [5.56, 5.72, 15.09], [3.7, 4.88, 15.34], [0.81, 4.11, 15.57], [2.67, 3.27, 15.82], [4.24, 2.13, 16.15], [1.48, 1.74, 16.26], [2.87, 7.08, 16.89], [5.52, 6.15, 17.16], [2.64, 4.03, 17.79], [5.75, 3.1, 18.06], [4.36, 0.97, 18.69], [1.35, 0.58, 18.8], [5.56, 6.91, 19.14], [3.7, 6.07, 19.38], [0.81, 5.3, 19.61], [2.67, 4.45, 19.86], [4.24, 3.32, 20.19], [1.48, 2.93, 20.31], [2.87, 0.8, 20.93], [5.52, 7.34, 21.21], [2.64, 5.21, 21.83], [5.72, 4.29, 22.05], [4.31, 2.18, 22.87], [1.31, 1.78, 22.94], [5.52, 0.64, 23.06], [3.9, 7.18, 23.4], [0.86, 6.52, 23.49], [2.71, 5.63, 23.83], [4.19, 4.44, 24.42], [1.44, 4.17, 24.42], [2.71, 2.0, 25.07], [5.4, 1.08, 25.47], [2.58, 6.68, 25.54], [0.04, 5.83, 25.9], [4.71, 4.71, 28.05], [1.79, 3.61, 27.38], [4.95, 1.38, 27.4], [1.84, 14.67, 28.09], [2.77, 10.19, 7.13], [2.82, 8.49, 7.85], [4.24, 14.73, 7.96], [1.52, 14.58, 8.0], [2.99, 12.27, 8.71], [5.36, 11.09, 9.22], [2.65, 9.15, 9.74], [5.76, 8.21, 9.93], [4.38, 13.54, 10.57], [1.37, 13.09, 10.59], [5.55, 11.97, 11.01], [3.63, 11.22, 11.33], [0.82, 10.4, 11.58], [2.68, 9.57, 11.81], [4.24, 8.44, 12.08], [1.48, 8.02, 12.18], [2.86, 13.37, 12.82], [5.52, 12.43, 13.12], [2.64, 10.3, 13.75], [5.75, 9.38, 14.02], [4.36, 14.71, 14.65], [1.35, 14.33, 14.76], [5.56, 13.19, 15.09], [3.7, 12.35, 15.34], [0.81, 11.58, 15.57], [2.67, 10.73, 15.82], [4.24, 9.6, 16.15], [1.48, 9.21, 16.26], [2.87, 14.55, 16.89], [5.52, 13.62, 17.16], [2.64, 11.49, 17.79], [5.75, 10.57, 18.06], [4.36, 8.44, 18.69], [1.35, 8.05, 18.8], [5.56, 14.38, 19.14], [3.7, 13.53, 19.38], [0.81, 12.77, 19.61], [2.67, 11.92, 19.86], [4.24, 10.79, 20.19], [1.48, 10.4, 20.31], [2.87, 8.27, 20.93], [5.52, 14.81, 21.21], [2.64, 12.68, 21.83], [5.75, 11.76, 22.07], [4.35, 9.65, 22.86], [1.41, 9.28, 22.93], [5.61, 8.15, 23.04], [3.77, 14.68, 23.37], [0.8, 13.98, 23.58], [2.72, 13.08, 23.88], [4.28, 11.97, 24.42], [1.53, 11.6, 24.54], [2.86, 9.37, 25.11], [5.68, 8.56, 25.31], [2.58, 14.1, 25.61], [0.1, 13.28, 26.03], [4.71, 11.65, 27.94], [1.81, 11.6, 27.91], [5.66, 8.81, 27.31], [1.83, 6.22, 28.0], [0.4, 12.24, 40.87], [4.72, 13.06, 38.62], [0.4, 13.89, 37.43], [0.4, 12.23, 36.23], [4.72, 13.06, 33.99], [0.4, 12.22, 31.78], [0.41, 13.87, 30.64], [4.72, 13.06, 29.47], [1.84, 9.75, 40.87], [0.4, 10.57, 38.62], [1.84, 11.4, 37.43], [1.84, 9.74, 36.23], [0.4, 10.57, 33.99], [1.84, 9.74, 31.72], [1.84, 11.4, 30.57], [0.4, 10.63, 29.3], [3.28, 12.24, 40.87], [1.84, 13.06, 38.62], [3.28, 13.89, 37.43], [3.28, 12.23, 36.23], [1.84, 13.06, 33.99], [3.28, 12.22, 31.78], [3.28, 13.89, 30.62], [1.84, 13.05, 29.42], [4.72, 9.75, 40.87], [3.28, 10.57, 38.62], [4.72, 11.4, 37.43], [4.72, 9.74, 36.23], [3.28, 10.57, 33.99], [4.72, 9.74, 31.74], [4.72, 11.39, 30.58], [3.28, 10.6, 29.26], [0.4, 7.26, 40.87], [4.72, 8.09, 38.62], [0.4, 8.91, 37.43], [0.4, 7.25, 36.23], [4.72, 8.08, 33.99], [0.4, 7.27, 31.75], [0.41, 8.94, 30.53], [4.7, 8.09, 29.45], [1.84, 4.77, 40.87], [0.4, 5.6, 38.62], [1.84, 6.42, 37.43], [1.84, 4.76, 36.23], [0.4, 5.59, 33.99], [1.84, 4.74, 31.72], [1.84, 6.44, 30.58], [0.4, 5.65, 29.41], [3.28, 7.26, 40.87], [1.84, 8.09, 38.62], [3.28, 8.91, 37.43], [3.28, 7.25, 36.23], [1.84, 8.08, 33.99], [3.27, 7.26, 31.75], [3.26, 8.94, 30.54], [1.84, 8.08, 29.27], [4.72, 4.77, 40.87], [3.28, 5.6, 38.62], [4.72, 6.42, 37.43], [4.72, 4.76, 36.23], [3.28, 5.59, 33.99], [4.72, 4.75, 31.75], [4.71, 6.41, 30.59], [3.27, 5.64, 29.38], [0.4, 2.28, 40.87], [4.72, 3.11, 38.62], [0.4, 3.94, 37.43], [0.4, 2.28, 36.23], [4.72, 3.1, 33.99], [0.41, 2.29, 31.73], [0.4, 3.94, 30.51], [4.72, 3.08, 29.39], [1.84, 14.73, 40.87], [0.4, 0.62, 38.62], [1.84, 1.45, 37.43], [1.84, 14.72, 36.23], [0.4, 0.62, 33.99], [1.85, 14.73, 31.79], [1.86, 1.44, 30.57], [0.43, 0.56, 29.45], [3.28, 2.28, 40.87], [1.84, 3.11, 38.62], [3.28, 3.94, 37.43], [3.28, 2.28, 36.23], [1.84, 3.1, 33.99], [3.28, 2.28, 31.72], [3.27, 3.95, 30.51], [1.84, 3.05, 29.23], [4.72, 14.73, 40.87], [3.28, 0.62, 38.62], [4.72, 1.45, 37.43], [4.72, 14.72, 36.23], [3.28, 0.62, 33.99], [4.72, 14.73, 31.78], [4.73, 1.44, 30.59], [3.3, 0.6, 29.35]], "relaxed_positions_A": [[2.77, 2.72, 7.13], [2.82, 1.02, 7.85], [4.24, 7.26, 7.96], [1.52, 7.12, 8.0], [2.99, 4.8, 8.71], [5.36, 3.62, 9.22], [2.65, 1.68, 9.74], [5.76, 0.74, 9.93], [4.38, 6.07, 10.57], [1.37, 5.63, 10.59], [5.55, 4.51, 11.01], [3.63, 3.75, 11.33], [0.82, 2.93, 11.58], [2.68, 2.1, 11.81], [4.24, 0.97, 12.08], [1.48, 0.55, 12.18], [2.86, 5.9, 12.82], [5.52, 4.96, 13.12], [2.64, 2.84, 13.75], [5.75, 1.91, 14.02], [4.36, 7.25, 14.65], [1.35, 6.86, 14.76], [5.56, 5.72, 15.09], [3.7, 4.88, 15.34], [0.81, 4.11, 15.57], [2.67, 3.27, 15.82], [4.24, 2.13, 16.15], [1.48, 1.74, 16.26], [2.87, 7.08, 16.89], [5.52, 6.15, 17.16], [2.64, 4.03, 17.79], [5.75, 3.1, 18.06], [4.36, 0.97, 18.69], [1.35, 0.58, 18.8], [5.56, 6.91, 19.14], [3.7, 6.07, 19.38], [0.81, 5.3, 19.61], [2.67, 4.45, 19.86], [4.24, 3.32, 20.19], [1.48, 2.93, 20.31], [2.87, 0.8, 20.93], [5.52, 7.34, 21.21], [2.64, 5.21, 21.83], [5.73, 4.24, 22.13], [4.27, 2.17, 22.85], [1.29, 1.77, 22.88], [5.5, 0.62, 23.16], [3.8, 7.22, 23.29], [0.82, 6.45, 23.47], [2.73, 5.63, 23.83], [4.25, 4.48, 24.39], [1.49, 4.12, 24.38], [2.65, 1.92, 25.11], [5.47, 0.99, 25.28], [2.57, 6.69, 25.5], [0.14, 5.76, 25.96], [4.7, 4.76, 28.07], [1.73, 3.77, 27.39], [4.94, 1.44, 27.38], [1.85, 14.71, 28.09], [2.77, 10.19, 7.13], [2.82, 8.49, 7.85], [4.24, 14.73, 7.96], [1.52, 14.58, 8.0], [2.99, 12.27, 8.71], [5.36, 11.09, 9.22], [2.65, 9.15, 9.74], [5.76, 8.21, 9.93], [4.38, 13.54, 10.57], [1.37, 13.09, 10.59], [5.55, 11.97, 11.01], [3.63, 11.22, 11.33], [0.82, 10.4, 11.58], [2.68, 9.57, 11.81], [4.24, 8.44, 12.08], [1.48, 8.02, 12.18], [2.86, 13.37, 12.82], [5.52, 12.43, 13.12], [2.64, 10.3, 13.75], [5.75, 9.38, 14.02], [4.36, 14.71, 14.65], [1.35, 14.33, 14.76], [5.56, 13.19, 15.09], [3.7, 12.35, 15.34], [0.81, 11.58, 15.57], [2.67, 10.73, 15.82], [4.24, 9.6, 16.15], [1.48, 9.21, 16.26], [2.87, 14.55, 16.89], [5.52, 13.62, 17.16], [2.64, 11.49, 17.79], [5.75, 10.57, 18.06], [4.36, 8.44, 18.69], [1.35, 8.05, 18.8], [5.56, 14.38, 19.14], [3.7, 13.53, 19.38], [0.81, 12.77, 19.61], [2.67, 11.92, 19.86], [4.24, 10.79, 20.19], [1.48, 10.4, 20.31], [2.87, 8.27, 20.93], [5.52, 14.81, 21.21], [2.64, 12.68, 21.83], [5.76, 11.74, 22.16], [4.34, 9.65, 22.82], [1.39, 9.26, 22.9], [5.59, 8.12, 23.1], [3.72, 14.67, 23.3], [0.79, 13.92, 23.56], [2.73, 13.08, 23.9], [4.3, 11.99, 24.43], [1.55, 11.58, 24.52], [2.87, 9.33, 25.1], [5.6, 8.47, 25.2], [2.58, 14.15, 25.58], [0.16, 13.26, 26.11], [4.67, 11.69, 27.93], [1.84, 11.68, 27.89], [5.6, 8.79, 27.33], [1.83, 6.29, 28.0], [0.4, 12.27, 40.92], [4.72, 13.1, 38.67], [0.39, 13.93, 37.47], [0.39, 12.27, 36.28], [4.72, 13.1, 34.04], [0.4, 12.25, 31.81], [0.41, 13.9, 30.64], [4.73, 13.08, 29.5], [1.84, 9.79, 40.92], [0.4, 10.61, 38.67], [1.84, 11.44, 37.47], [1.84, 9.78, 36.28], [0.4, 10.61, 34.04], [1.83, 9.79, 31.76], [1.84, 11.43, 30.57], [0.42, 10.65, 29.29], [3.28, 12.27, 40.92], [1.84, 13.1, 38.67], [3.28, 13.93, 37.47], [3.28, 12.27, 36.28], [1.84, 13.1, 34.04], [3.27, 12.26, 31.8], [3.27, 13.92, 30.61], [1.83, 13.09, 29.46], [4.72, 9.79, 40.92], [3.28, 10.61, 38.67], [4.72, 11.44, 37.47], [4.72, 9.78, 36.28], [3.28, 10.61, 34.04], [4.71, 9.79, 31.78], [4.72, 11.43, 30.6], [3.28, 10.63, 29.29], [0.4, 7.3, 40.92], [4.72, 8.12, 38.67], [0.39, 8.95, 37.47], [0.39, 7.29, 36.28], [4.72, 8.12, 34.04], [0.4, 7.3, 31.78], [0.4, 8.98, 30.56], [4.7, 8.17, 29.51], [1.84, 4.81, 40.92], [0.4, 5.63, 38.67], [1.84, 6.46, 37.47], [1.84, 4.8, 36.28], [0.4, 5.63, 34.04], [1.84, 4.79, 31.74], [1.83, 6.5, 30.59], [0.38, 5.71, 29.43], [3.28, 7.3, 40.92], [1.84, 8.12, 38.67], [3.28, 8.95, 37.47], [3.28, 7.29, 36.28], [1.84, 8.12, 34.04], [3.26, 7.3, 31.78], [3.25, 8.99, 30.57], [1.83, 8.14, 29.32], [4.72, 4.81, 40.92], [3.28, 5.63, 38.67], [4.72, 6.46, 37.47], [4.72, 4.8, 36.28], [3.28, 5.63, 34.04], [4.71, 4.79, 31.75], [4.71, 6.47, 30.6], [3.27, 5.72, 29.38], [0.4, 2.32, 40.92], [4.72, 3.14, 38.67], [0.39, 3.97, 37.47], [0.39, 2.31, 36.28], [4.72, 3.14, 34.04], [0.41, 2.33, 31.74], [0.4, 3.98, 30.5], [4.71, 3.09, 29.39], [1.84, 14.76, 40.92], [0.4, 0.66, 38.67], [1.84, 1.48, 37.47], [1.84, 14.76, 36.28], [0.4, 0.65, 34.04], [1.85, 14.78, 31.78], [1.85, 1.49, 30.55], [0.4, 0.6, 29.44], [3.28, 2.32, 40.92], [1.84, 3.14, 38.67], [3.28, 3.97, 37.47], [3.28, 2.31, 36.28], [1.84, 3.14, 34.04], [3.27, 2.33, 31.74], [3.26, 3.99, 30.49], [1.83, 3.12, 29.25], [4.72, 14.76, 40.92], [3.28, 0.66, 38.67], [4.72, 1.48, 37.47], [4.72, 14.76, 36.28], [3.28, 0.65, 34.04], [4.72, 14.78, 31.79], [4.73, 1.48, 30.59], [3.32, 0.63, 29.37]], "largest_force_eV_per_A": 0.076}, "notes_on_the_results": {"warnings": ["BaZnF₄'s bare levels, and so the dipole, are those of its partly filled plane, and may be far from a real surface's. So may the line-up, where the crystals hardly bond.", "The joined cell has rearranged, moving an atom of F in BaZnF₄ by 2.0 Å, and another search could end elsewhere.", "The crystals have begun to react or mix, and the values include that. These atoms have lost at least half of their shortest bonds to their own crystal, and are bonded to the other: 6 F of BaZnF₄ (from Zn to Ti) and 2 Zn of BaZnF₄ (from F to Ti)."]}, "run_times": ["structure search with the learned potential PET-MAD and D3 (216 atoms): 842 s on 16 vCPUs (AMD EPYC).", "r²SCAN+rVV10 potentials and edges of a bulk crystal in our DFT code (12 atoms): 6 s on 16 vCPUs (AMD EPYC).", "HSE06 band edges of a bulk crystal in our DFT code (12 atoms): 31 s on 16 vCPUs (Intel Xeon).", "r²SCAN+rVV10 relaxation of a slab in our DFT code, 5 runs (96 to 216 atoms): 165 to 2,993 s each on 16 vCPUs (AMD EPYC, Intel Xeon).", "r²SCAN+rVV10 single point of a slab in our DFT code, 2 runs (216 atoms): 168 to 170 s each on 60 vCPUs (AMD EPYC).", "r²SCAN+rVV10 single point of a slab in our DFT code, 3 runs (96 to 120 atoms): 31 to 205 s each on 16 vCPUs (AMD EPYC, Intel Xeon)."]}